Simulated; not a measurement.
{"series": "Adsorption of ZnCl2 on bare oxides", "what_changes": "the oxide", "about": "These values are gathered from the members' own records, and the series may have further members that aren't given here. A pair of members is compared in the methods that have both. The methods disagree on it if two put it in opposite orders, each by more than any stated margin, and it's otherwise too close to tell if one is within that margin. Signs are counted likewise. A percentage is null where the mean size is within the margin. Agreement between methods doesn't show that they're right.", "quantities": [{"quantity": "adsorption energy, in eV", "methods_and_checks": ["Plane-wave PAW DFT, with one adsorbate in a periodic slab's cell. A learned potential proposed the poses, r²SCAN+rVV10 relaxed the best, and the other functionals took its lowest structure, which they relaxed again on metals and left as it was elsewhere, so another form may be lower in them. Each value is for the lowest structure found in which the adsorbate stays whole, counted from the clean slab and the free adsorbate, and is negative for binding. A member that reacted in every start, or in effect in its lowest structure, is missing. Reactions weren't searched for and no barrier was calculated, so a member with no remark on a lower product may be only metastable too. Members can also differ in their cell, as each one's coverage shows, and unlike surfaces in their slab's thickness and in how fully they're ended."], "members": [{"member": "bare wurtzite ZnO(10-10)", "note": "0.7 per nm²; Zn bonded to the surface's O at 2.01 Å; its class is unchecked against measurements", "r²SCAN+rVV10": -2.93, "rev-vdW-DF2": -2.44, "RPBE-D3": -2.47, "HSE06-D3": -2.95, "ωB97M-V": -2.95}, {"member": "bare β-Ga₂O₃(010)", "note": "0.7 per nm²; Zn bonded to the surface's O at 1.97 Å; counted from a metastable form of the clean slab; the search also met a lower product of a reaction, at -3.35 eV in r²SCAN+rVV10; its class is unchecked against measurements", "r²SCAN+rVV10": -3.13, "rev-vdW-DF2": -2.5, "RPBE-D3": -2.25, "HSE06-D3": -3.08, "ωB97M-V": -3.01}, {"member": "bare bixbyite In₂O₃(111)", "note": "0.6 per nm²; Zn bonded to the surface's O at 1.85 Å; its class is unchecked against measurements", "r²SCAN+rVV10": -2.35, "rev-vdW-DF2": -1.92, "RPBE-D3": -1.89, "HSE06-D3": -2.38, "ωB97M-V": -2.35}], "agreement": {"margin": 0.05, "all methods": {"on_each_member's_sign": {"agree": 3, "disagree": 0}, "on_each_pair's_order": {"agree": 2, "disagree": 1}}, "rev-vdW-DF2 against r²SCAN+rVV10": {"on_each_member's_sign": {"agree": 3, "disagree": 0}, "on_each_pair's_order": {"agree": 3, "disagree": 0}, "mean_difference": 0.517, "mean_absolute_difference_as_percent_of_the_mean_size": 18.4, "mean_absolute_difference_in_changes_between_members_as_percent_of_their_mean_size": 25.6}, "RPBE-D3 against r²SCAN+rVV10": {"on_each_member's_sign": {"agree": 3, "disagree": 0}, "on_each_pair's_order": {"agree": 2, "disagree": 1}, "mean_difference": 0.6, "mean_absolute_difference_as_percent_of_the_mean_size": 21.4, "mean_absolute_difference_in_changes_between_members_as_percent_of_their_mean_size": 53.8}, "HSE06-D3 against r²SCAN+rVV10": {"on_each_member's_sign": {"agree": 3, "disagree": 0}, "on_each_pair's_order": {"agree": 3, "disagree": 0}, "mean_difference": 0.0, "mean_absolute_difference_as_percent_of_the_mean_size": 1.2, "mean_absolute_difference_in_changes_between_members_as_percent_of_their_mean_size": 10.3}, "ωB97M-V against r²SCAN+rVV10": {"on_each_member's_sign": {"agree": 3, "disagree": 0}, "on_each_pair's_order": {"agree": 3, "disagree": 0}, "mean_difference": 0.0333, "mean_absolute_difference_as_percent_of_the_mean_size": 1.7, "mean_absolute_difference_in_changes_between_members_as_percent_of_their_mean_size": 17.9}}}]}